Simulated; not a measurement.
{"material": "Pm-3m ScPt₃(111) on P3₁21 AlAsO₄(0001)", "family": "metals on semiconductors and insulators", "design": {"substrate": "AlAsO4", "film": "ScPt3", "fit": 1}, "method": "One abrupt interface between two stoichiometric slabs in vacuum, at 0 K, with the film strained to the substrate. Indices are on the axes of each space group's standard setting. Each crystal was relaxed beforehand in r²SCAN+rVV10 in VASP. The learned potential PET-MAD ranked its faces and endings, and with D3 chose the arrangement, and but for magnetic metals and some other magnets set the film's thinning and inner displacements and each slab's far face, which DFT holds as they are. r²SCAN+rVV10 in our DFT code (PAW, 480 eV, dipole correction) relaxed up to 6 Å on each side of the interface, and the same atoms of each slab alone, for up to three pairs of endings. The values are those of the pair with the highest work of separation less the cost of its two cuts, which is the potential's less what the bare slabs gain in DFT. Band edges are those of the unstrained bulk crystals in HSE06, plus any spin–orbit shift from r²SCAN in VASP, lined up by the atoms' potentials in each slab's middle, and followed to the interface along any field there.", "check_against_measurements": {"summary": "The barriers were compared with published measurements on 249 pairs, whatever face was measured and with a pair's two barriers related by its measured gap, and were 0.45 eV off for electrons and 0.53 for holes (root mean square), with the largest misses on wide gaps. Their differences between two substrates under one metal beat predicting none, though for electrons only narrowly without the gaps of over 5 eV, but those between two metals on one substrate didn't: they were 0.44 eV off against 0.38, though 70% of those measured at 0.2 eV or more had the right sign. The works were compared with those of 62 pairs, mostly from liquid drops on ceramics or glass and then raised by 28% (the median by which the solid metals' calculated surface energies exceed their liquids' measured surface tensions), and were 0.76 J/m² too high on average, most of all on nitrides, SiC and diamond, and their differences were worse than predicting none (1.04 against 0.54 J/m²). The dipole is unchecked. Where two metals' barriers were calculated to differ by 0.65 eV or more, the measured difference was typically a third of that, so a ranking of metals is the calculation's, and may not hold in real contacts. The 25 electron barriers that were calculated at 0.6 eV or less, with 1.5 eV or more for holes, were 0.5 eV too low on average. About a fifth of the library was added after this comparison: most of its magnets, ordered alloys and semimetals, every crystal of over 24 atoms, and those with Pr, Nd or a noble gas. Eleven electron barriers with those metals, seven of them Cr's, were then 0.77 eV off, or 0.43 without Cr on BN, which was 2.2 eV too low. Three more were stopped unfinished.", "properties": {"electron barrier": {"bar": "missed, with an error in a change of substrate of 0.63 eV, against a bar of 0.40 and 1.31 for predicting no change", "least_change_taken_as_resolved": "0.65 eV"}, "hole barrier": {"bar": "missed, with an error in a change of substrate of 0.80 eV, against a bar of 0.40 and 1.71 for predicting no change", "least_change_taken_as_resolved": "0.8 eV"}}, "failed": {"a barrier's change between two metals on one substrate": "an error of 0.44 eV, against a bar of 0.40 and 0.38 for predicting no change", "work of separation": "an error in a change of 1.04 J/m², against a bar of 0.45 and 0.54 for predicting no change"}}, "known_limit": "Against measurements of liquid metals on crystals with a gap, this method's works of separation did worse than predicting no change. They are those of ideal, clean faces, and can be many times the measured ones, above all on diamond, SiC and nitrides.", "warnings": ["AlAsO₄'s bare levels, and so the dipole, are those of its partly filled plane, and may be far from a real surface's.", "Nothing tests whether the two crystals would react, or whether this interface could be grown. Other faces, endings or oxygen contents can give very different values."], "caution": "Some of these results are doubtful; see the notes after them.", "substrate": {"formula": "AlAsO4", "space_group": "P3_121", "lattice_lengths_A": [4.959, 4.959, 11.207], "face": "(0001)", "cells_in_the_ending": 4, "outer_planes_before_relaxing": "Al₂, O₄ at 0.6 Å, O₄ at 1.4 Å, As₄ at 1.9 Å", "hse06_gap_eV": 6.23, "r2scan_rvv10_gap_without_spin_orbit_coupling_eV": 4.91, "spin_orbit_coupling_included": true, "bare_ionisation_energy_eV": 9.27, "bare_electron_affinity_eV": 3.04}, "film": {"formula": "ScPt3", "space_group": "Pm-3m", "lattice_lengths_A": [3.973, 3.973, 3.973], "face": "(111)", "cells_in_the_ending": 1, "outer_planes_before_relaxing": "ScPt₃, ScPt₃ at 2.3 Å", "note": "The lattice lengths are the unstrained crystal's, and the bare levels the strained film's.", "bare_work_function_eV": 4.87}, "fit": "3 cells of ScPt₃(111) on 4 of AlAsO₄(0001), with [1-21] along [11-20], in 85.2 Å² and 192 atoms; the film is strained by +1.9% and +1.9% in the plane and −1.2% along its normal", "values": {"electron_barrier_eV": 1.74, "hole_barrier_eV": 4.5, "work_of_separation_J_per_m2": 1.32, "shortest_distance_across_A": 1.99, "interface_dipole_eV": 0.09}, "standard_errors": {}, "definitions": {"electron_barrier_eV": "The substrate's conduction edge less the Fermi level.", "hole_barrier_eV": "The Fermi level less the substrate's valence edge.", "work_of_separation_J_per_m2": "The energy to part the interface into two relaxed slabs, with the film still strained.", "shortest_distance_across_A": "The shortest distance between an atom of the substrate and one of the film.", "interface_dipole_eV": "How far joining raises the film's levels against the substrate's, from where a common vacuum level puts them."}, "search": ["the learned potential PET-MAD, with D3's dispersion, relaxed 32 placings, and has a work of separation of 1.43 J/m² for this one", "AlAsO₄(0001) is made neutral by a partly filled outer plane, and ends, before relaxing and in 4 cells of its face, in Al₂, O₄ at 0.6 Å, O₄ at 1.4 Å, As₄ at 1.9 Å", "ScPt₃ ends, before relaxing and in one cell of its face, in ScPt₃, ScPt₃ at 2.3 Å"], "other_endings": [], "bonding": "shortest distance across 1.99 Å (Sc–O, the film's atom first); contacts within 1.17 times their covalent radii and 0.7 Å of both atoms' shortest: Sc–O 3.5 per nm² at 1.99–2.22 Å, Pt–O 1.2 per nm² at 2.22 Å, Pt–Al 5.9 per nm² at 2.43–2.73 Å", "structure": {"cell_A": [[9.917, 0.0, 0.0], [-4.959, 8.588, 0.0], [0.0, 0.0, 44.8]], "symbols": "Al Al O O O O O O O O As As As As O O O O O O O O Al Al Al Al O O O O O O O O As As As As O O O O O O O O Al Al Al Al O O O O O O O O As As As As O O O O O O O O Al Al Al Al O O O O O O O O As As As As O O O O O O O O Al Al Al Al O O O O O O O O As As As As O O O O O O O O Al Al Sc Pt Pt Pt Sc Pt Pt Pt Sc Pt Pt Pt Sc Pt Pt Pt Sc Pt Pt Pt Sc Pt Pt Pt Sc Pt Pt Pt Sc Pt Pt Pt Sc Pt Pt Pt Sc Pt Pt Pt Sc Pt Pt Pt Sc Pt Pt Pt Sc Pt Pt Pt Sc Pt Pt Pt Sc Pt Pt Pt Sc Pt Pt Pt Sc Pt Pt Pt Sc Pt Pt Pt", "substrate_atoms": 120, "positions_from_the_learned_potential_A": [[-2.66, 5.19, 7.64], [4.26, 1.01, 7.34], [3.49, 8.47, 6.86], [5.78, 4.18, 7.3], [-2.06, 8.52, 7.14], [1.29, 5.02, 7.14], [5.68, 0.03, 7.57], [3.87, 2.51, 8.22], [-3.51, 6.68, 8.35], [-1.45, 3.9, 7.26], [7.44, 0.26, 8.04], [4.73, 3.93, 8.63], [-2.83, 8.2, 8.66], [0.02, 4.57, 8.01], [7.31, 1.68, 8.9], [3.72, 5.2, 9.0], [1.16, 0.91, 9.04], [-1.17, 5.63, 8.83], [2.94, 7.86, 9.43], [5.76, 3.74, 9.91], [-1.62, 8.15, 9.8], [0.61, 3.69, 9.36], [3.78, 6.56, 10.2], [6.5, 2.18, 10.34], [-1.05, 6.54, 10.33], [1.28, 2.34, 10.21], [7.91, 2.77, 11.09], [5.45, 6.8, 10.86], [2.93, 2.51, 10.87], [0.55, 6.84, 10.87], [2.93, 5.98, 11.64], [5.39, 1.58, 11.6], [-2.03, 6.0, 11.68], [0.44, 1.69, 11.61], [-1.11, 1.93, 12.2], [-3.59, 6.22, 12.2], [3.84, 1.93, 12.2], [1.37, 6.22, 12.2], [8.2, 0.44, 12.69], [5.72, 4.74, 12.69], [3.24, 0.44, 12.69], [0.76, 4.74, 12.69], [1.24, 7.27, 13.51], [3.72, 2.98, 13.51], [-3.72, 7.27, 13.51], [-1.24, 2.98, 13.51], [2.24, 8.59, 14.07], [4.72, 4.29, 14.07], [-2.72, 8.59, 14.07], [-0.24, 4.29, 14.07], [6.2, 1.32, 14.62], [3.72, 5.61, 14.62], [1.24, 1.32, 14.62], [-1.24, 5.61, 14.62], [3.24, 8.15, 15.44], [5.72, 3.85, 15.44], [-1.72, 8.15, 15.44], [0.76, 3.85, 15.44], [3.84, 6.66, 15.93], [6.32, 2.37, 15.93], [-1.11, 6.66, 15.93], [1.37, 2.37, 15.93], [7.92, 2.58, 16.43], [5.44, 6.88, 16.43], [2.96, 2.58, 16.43], [0.48, 6.88, 16.43], [3.0, 6.02, 17.25], [5.48, 1.73, 17.25], [-1.96, 6.02, 17.25], [0.52, 1.73, 17.25], [-1.12, 1.94, 17.8], [-3.6, 6.23, 17.8], [3.84, 1.94, 17.8], [1.36, 6.23, 17.8], [8.16, 0.41, 18.35], [5.68, 4.71, 18.35], [3.2, 0.41, 18.35], [0.72, 4.71, 18.35], [1.24, 7.32, 19.18], [3.72, 3.02, 19.18], [-3.72, 7.32, 19.18], [-1.24, 3.02, 19.18], [2.28, 8.53, 19.66], [4.75, 4.26, 19.68], [-2.71, 8.56, 19.65], [-0.24, 4.28, 19.66], [6.22, 1.15, 20.2], [3.75, 5.43, 20.35], [1.29, 1.24, 20.2], [-1.22, 5.51, 20.27], [3.34, 8.11, 20.89], [5.84, 3.82, 20.9], [-1.75, 8.16, 20.98], [0.72, 3.84, 20.97], [3.92, 6.64, 21.61], [6.5, 2.32, 21.44], [-1.05, 6.68, 21.56], [1.6, 2.43, 21.43], [8.21, 2.21, 21.89], [5.6, 6.55, 22.1], [3.24, 2.74, 21.91], [0.64, 6.9, 22.01], [3.07, 6.68, 23.18], [5.7, 1.93, 22.95], [-1.83, 6.31, 23.12], [0.79, 1.75, 22.98], [-0.94, 2.05, 23.35], [-3.47, 6.39, 23.54], [4.1, 2.28, 23.29], [1.43, 6.42, 23.41], [8.6, 0.84, 24.42], [6.06, 5.14, 24.56], [3.36, 0.85, 23.83], [1.35, 4.74, 23.58], [0.65, 7.18, 24.73], [3.93, 3.48, 24.43], [-3.78, 7.85, 24.38], [-0.92, 3.54, 24.11], [1.72, 0.94, 24.45], [0.66, 3.88, 24.93], [2.27, 6.65, 37.94], [4.77, 2.32, 37.92], [7.19, 0.93, 37.92], [-0.18, 8.12, 37.92], [5.58, 0.92, 35.71], [3.1, 5.22, 35.68], [0.62, 6.65, 35.68], [3.1, 8.08, 35.68], [8.88, 0.93, 33.43], [1.44, 8.08, 33.43], [3.92, 6.65, 33.43], [6.4, 2.36, 33.43], [2.27, 6.65, 31.17], [4.75, 2.36, 31.17], [7.23, 0.93, 31.17], [-0.21, 8.08, 31.17], [5.58, 0.92, 28.91], [3.13, 5.21, 28.97], [0.58, 6.65, 28.95], [3.11, 8.11, 28.93], [8.87, 0.91, 26.48], [1.57, 8.05, 26.74], [4.03, 6.61, 26.78], [6.43, 2.3, 26.75], [2.27, 0.93, 37.94], [-0.19, 5.19, 37.92], [2.23, 3.79, 37.92], [-0.18, 2.4, 37.92], [0.62, 3.79, 35.71], [-1.86, 8.09, 35.68], [0.62, 0.93, 35.68], [3.1, 2.35, 35.68], [3.92, 3.79, 33.43], [1.44, 2.36, 33.43], [3.92, 0.93, 33.43], [1.44, 5.22, 33.43], [2.27, 0.93, 31.17], [-0.21, 5.22, 31.17], [2.27, 3.79, 31.17], [-0.21, 2.36, 31.17], [0.61, 3.77, 28.94], [-1.87, 8.08, 28.92], [0.63, 0.93, 28.9], [3.08, 2.4, 28.88], [4.02, 3.8, 26.37], [1.49, 2.22, 26.53], [4.04, 0.92, 26.72], [1.52, 5.16, 26.83], [7.23, 3.79, 37.94], [4.77, 8.05, 37.92], [-2.73, 6.65, 37.92], [4.78, 5.26, 37.92], [5.58, 6.65, 35.71], [8.05, 2.36, 35.68], [5.58, 3.79, 35.68], [-1.86, 5.22, 35.68], [-1.03, 6.65, 33.43], [6.4, 5.22, 33.43], [-1.03, 3.79, 33.43], [-3.51, 8.08, 33.43], [7.23, 3.79, 31.17], [4.75, 8.08, 31.17], [-2.69, 6.65, 31.17], [4.75, 5.22, 31.17], [5.59, 6.64, 28.93], [8.09, 2.35, 28.94], [5.58, 3.8, 28.92], [-1.89, 5.27, 28.92], [-0.78, 6.72, 26.3], [6.51, 5.21, 26.67], [-1.03, 3.83, 26.79], [-3.39, 8.0, 26.69]], "relaxed_positions_A": [[-2.66, 5.19, 7.64], [4.26, 1.01, 7.34], [3.49, 8.47, 6.86], [5.78, 4.18, 7.3], [-2.06, 8.52, 7.14], [1.29, 5.02, 7.14], [5.68, 0.03, 7.57], [3.87, 2.51, 8.22], [-3.51, 6.68, 8.35], [-1.45, 3.9, 7.26], [7.44, 0.26, 8.04], [4.73, 3.93, 8.63], [-2.83, 8.2, 8.66], [0.02, 4.57, 8.01], [7.31, 1.68, 8.9], [3.72, 5.2, 9.0], [1.16, 0.91, 9.04], [-1.17, 5.63, 8.83], [2.94, 7.86, 9.43], [5.76, 3.74, 9.91], [-1.62, 8.15, 9.8], [0.61, 3.69, 9.36], [3.78, 6.56, 10.2], [6.5, 2.18, 10.34], [-1.05, 6.54, 10.33], [1.28, 2.34, 10.21], [7.91, 2.77, 11.09], [5.45, 6.8, 10.86], [2.93, 2.51, 10.87], [0.55, 6.84, 10.87], [2.93, 5.98, 11.64], [5.39, 1.58, 11.6], [-2.03, 6.0, 11.68], [0.44, 1.69, 11.61], [-1.11, 1.93, 12.2], [-3.59, 6.22, 12.2], [3.84, 1.93, 12.2], [1.37, 6.22, 12.2], [8.2, 0.44, 12.69], [5.72, 4.74, 12.69], [3.24, 0.44, 12.69], [0.76, 4.74, 12.69], [1.24, 7.27, 13.51], [3.72, 2.98, 13.51], [-3.72, 7.27, 13.51], [-1.24, 2.98, 13.51], [2.24, 8.59, 14.07], [4.72, 4.29, 14.07], [-2.72, 8.59, 14.07], [-0.24, 4.29, 14.07], [6.2, 1.32, 14.62], [3.72, 5.61, 14.62], [1.24, 1.32, 14.62], [-1.24, 5.61, 14.62], [3.24, 8.15, 15.44], [5.72, 3.85, 15.44], [-1.72, 8.15, 15.44], [0.76, 3.85, 15.44], [3.84, 6.66, 15.93], [6.32, 2.37, 15.93], [-1.11, 6.66, 15.93], [1.37, 2.37, 15.93], [7.92, 2.58, 16.43], [5.44, 6.88, 16.43], [2.96, 2.58, 16.43], [0.48, 6.88, 16.43], [3.0, 6.02, 17.25], [5.48, 1.73, 17.25], [-1.96, 6.02, 17.25], [0.52, 1.73, 17.25], [-1.12, 1.94, 17.8], [-3.6, 6.23, 17.8], [3.84, 1.94, 17.8], [1.36, 6.23, 17.8], [8.16, 0.41, 18.35], [5.68, 4.71, 18.35], [3.2, 0.41, 18.35], [0.72, 4.71, 18.35], [1.24, 7.32, 19.18], [3.72, 3.02, 19.18], [-3.72, 7.32, 19.18], [-1.24, 3.02, 19.18], [2.29, 8.52, 19.67], [4.75, 4.26, 19.7], [-2.71, 8.57, 19.66], [-0.24, 4.28, 19.67], [6.23, 1.16, 20.18], [3.74, 5.43, 20.35], [1.3, 1.25, 20.2], [-1.22, 5.52, 20.24], [3.35, 8.1, 20.88], [5.85, 3.81, 20.89], [-1.73, 8.17, 20.96], [0.73, 3.84, 20.96], [3.9, 6.63, 21.65], [6.49, 2.3, 21.46], [-1.04, 6.68, 21.56], [1.58, 2.42, 21.47], [8.19, 2.18, 21.91], [5.58, 6.55, 22.1], [3.22, 2.75, 21.94], [0.65, 6.87, 22.0], [3.03, 6.68, 23.19], [5.66, 1.9, 22.94], [-1.84, 6.3, 23.07], [0.76, 1.73, 22.98], [-0.96, 2.04, 23.38], [-3.46, 6.38, 23.53], [4.08, 2.29, 23.33], [1.39, 6.39, 23.44], [8.57, 0.83, 24.44], [6.11, 5.11, 24.53], [3.33, 0.87, 23.85], [1.34, 4.71, 23.58], [0.59, 7.14, 24.73], [3.98, 3.49, 24.46], [-3.76, 7.85, 24.36], [-0.93, 3.55, 24.09], [1.69, 0.94, 24.5], [0.64, 3.88, 24.96], [2.29, 6.61, 37.97], [4.79, 2.28, 37.95], [7.21, 0.89, 37.95], [-0.16, 8.08, 37.95], [5.6, 0.88, 35.74], [3.12, 5.18, 35.71], [0.65, 6.61, 35.71], [3.12, 8.04, 35.71], [8.9, 0.89, 33.47], [1.47, 8.04, 33.47], [3.95, 6.61, 33.47], [6.42, 2.32, 33.47], [2.29, 6.61, 31.2], [4.77, 2.32, 31.2], [7.25, 0.89, 31.2], [-0.19, 8.04, 31.2], [5.59, 0.89, 28.95], [3.14, 5.18, 29.0], [0.6, 6.62, 28.97], [3.12, 8.07, 28.96], [8.87, 0.85, 26.51], [1.55, 8.02, 26.77], [4.01, 6.58, 26.81], [6.43, 2.28, 26.78], [2.29, 0.88, 37.97], [-0.16, 5.14, 37.95], [2.25, 3.75, 37.95], [-0.16, 2.36, 37.95], [0.64, 3.75, 35.74], [-1.84, 8.05, 35.71], [0.65, 0.89, 35.71], [3.12, 2.31, 35.71], [3.95, 3.75, 33.47], [1.47, 2.32, 33.47], [3.95, 0.89, 33.47], [1.47, 5.18, 33.47], [2.29, 0.89, 31.2], [-0.19, 5.18, 31.2], [2.29, 3.75, 31.2], [-0.19, 2.32, 31.2], [0.62, 3.74, 28.97], [-1.85, 8.03, 28.93], [0.64, 0.9, 28.93], [3.08, 2.36, 28.9], [3.99, 3.73, 26.44], [1.47, 2.21, 26.56], [4.03, 0.87, 26.75], [1.51, 5.12, 26.86], [7.25, 3.75, 37.97], [4.79, 8.01, 37.95], [-2.71, 6.61, 37.95], [4.8, 5.22, 37.95], [5.6, 6.61, 35.74], [8.08, 2.32, 35.71], [5.6, 3.75, 35.71], [-1.84, 5.18, 35.71], [-1.01, 6.61, 33.47], [6.42, 5.18, 33.47], [-1.01, 3.75, 33.47], [-3.49, 8.04, 33.47], [7.25, 3.75, 31.2], [4.77, 8.04, 31.2], [-2.67, 6.61, 31.2], [4.77, 5.18, 31.2], [5.6, 6.61, 28.95], [8.09, 2.3, 28.97], [5.58, 3.77, 28.94], [-1.88, 5.21, 28.95], [-0.79, 6.66, 26.4], [6.48, 5.17, 26.72], [-1.03, 3.78, 26.82], [-3.43, 7.96, 26.73]], "largest_force_eV_per_A": 0.052}, "notes_on_the_results": {"warnings": ["The joined cell has rearranged, moving an atom of Al in AlAsO₄ by 1.3 Å, and another search could end elsewhere.", "Alone, the slab of AlAsO₄ has rearranged, moving an atom of Al by 2.0 Å. Its bare levels are that slab's, and the work is measured against it."]}, "run_times": ["structure search with the learned potential PET-MAD and D3 (192 atoms): 546 s on 16 vCPUs (Intel Xeon).", "r²SCAN+rVV10 potentials and edges of a bulk crystal in our DFT code (18 atoms): 13 s on 16 vCPUs (Intel Xeon).", "HSE06 band edges of a bulk crystal in our DFT code (18 atoms): 14 s on 16 vCPUs (AMD EPYC).", "r²SCAN+rVV10 relaxation of a slab in our DFT code, 3 runs (72 to 192 atoms): 66 to 1,463 s each on 16 vCPUs (Intel Xeon).", "r²SCAN+rVV10 single point of a slab in our DFT code, 3 runs (72 to 192 atoms): 96 to 679 s each on 16 vCPUs (AMD EPYC, Intel Xeon)."]}